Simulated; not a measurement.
{"series": "N₂ molecules in amorphous Ga–Zn oxide (Ga:Zn = 5:1)", "what_changes": "the site", "about": "These values are gathered from the members' own records, and the series may have further members that aren't given here. A pair of members is compared in the methods that have both. The methods disagree on it if two put it in opposite orders, each by more than any stated margin, and it's otherwise too close to tell if one is within that margin. Signs are counted likewise. A percentage is null where the mean size is within the margin. Agreement between methods doesn't show that they're right.", "quantities": [{"quantity": "the barrier of the lowest hop found at charge 0 (N₂ moves to another place), in eV", "methods_and_checks": ["Plane-wave PAW DFT in our DFT code, in periodic amorphous cells of about 72 metal atoms that a learned potential quenched and r²SCAN relaxed. r²SCAN found the structures, and the hybrids are single points there. DD-PBE0 has 1/ε∞ of exact exchange, and HISS is a double range-separated hybrid. Each site is an O that was chosen beside its cell's widest void. \"HSE06, relaxed\" is no single point, but has each structure converged again in HSE06. At each charge DFT relaxed starting structures about the site. Where a first round of those gave a form of the wanted sort, with an even number of electrons, a learned potential proposed more. The lowest form of that sort was taken, which needn't be the lowest in the cell. Where hops were searched, it then settled, step by step, into any lower minimum that it reaches with its charge kept, either over less than 0.2 eV or, if that minimum is no hop away, by a way no higher than its lowest hop. The film wasn't annealed about it. Only whole, neutral N₂ was searched. The first starts lay within about 3.5 Å of the chosen O, and were followed wherever they relaxed to. No dispersion correction was added, which would lower a molecule's energy in the film. Its turning and rattling are treated as harmonic vibrations, which is crude in a wide void. A hop moves the defect by over 1.5 Å, or changes which anions are bonded to each other. It keeps its charge all the way, and in r²SCAN has a barrier back of at least 0.15 eV. Ways on which the charge leaves for a band weren't aimed at, and don't count. A hop may only cross the void that it's in, and leaving that can take several times as much, so the lowest doesn't show how mobile it is. It starts beside its cell's widest void, so the barriers to leaving that are probably higher than those between narrower places. A hop's barrier is r²SCAN's highest saddle over the start, with no zero-point energy or correction for images. Where it has several, those within 0.1 eV of that one were tested too, and some lower ones, as where its prefactor is large. Its rate adds the waiting time over any of them that lengthens the wait by a quarter or more in some method. An untested one may still be the slowest. A rate is along that one way, and counts no time in any minimum but the start. A hop's end may fall further. A single hop may be undone, so these aren't the activation energies of diffusion. A hop is a site's lowest of its sort in r²SCAN, even where the defect would sooner ionise. A site has no value where none of that sort was converged, and may have none where its search suggests a lower one, so those that have one needn't be typical. Nor has it one in a method in which the hop is shallow, with a filled level at its start or a counted saddle over the conduction edge or within 0.3 eV of it. Of a site's hops that end with the same sort of bonds among anions, only the lowest counts, and none does where a lower way was left unjoined. At 14 sites of seven such defects in two compositions, r²SCAN's search was repeated with about twice the starts and paths. Two, of F and Cl in an O's place, found lower starts and hadn't ended. Of the others' 14 lowest barriers, eight stayed within 0.05 eV, and six fell, by 3 to 23%, so a lower hop is often missed. Converged again in cells four times as large, in r²SCAN at the lower cutoff, 13 barriers moved by 0.06 eV (root mean square; 4% of their mean), and one of them by about 20%. Another, which moves 26 atoms, didn't converge there. At the same structures, 94 r²SCAN barriers, none of them O₂'s, differed in VASP by 0.05 eV (root mean square; 4% of their mean), and the oxide ion's by 9%. Against the RPA at the same structures, 131 barriers of F, Cl, N₂ and the oxide ion differed by 8% in r²SCAN, 4% in HSE06, 5% in DD-PBE0 and 14% in HISS (root mean squares, over their mean of 1.3 eV). These defects' prefactors weren't tested, and nor was the harmonic approximation. We know of no measured barrier or rate that is surely this defect's, so these values are unchecked."], "members": [{"member": "cell 1, site 98", "r²SCAN": 2.16, "HSE06": 2.08, "DD-PBE0": 1.92, "HISS": 1.78, "HSE06, relaxed": 2.08}, {"member": "cell 2, site 107", "r²SCAN": 1.54, "HSE06": 1.61, "DD-PBE0": 1.65, "HISS": 1.74, "HSE06, relaxed": 1.6}, {"member": "cell 4, site 173", "note": "Its defect led to a lower form of the cell.", "r²SCAN": 3.34, "HSE06": 3.37, "DD-PBE0": 3.33, "HISS": 3.34, "HSE06, relaxed": 3.37}, {"member": "cell 5, site 137", "r²SCAN": 2.25, "HSE06": 2.31, "DD-PBE0": 2.31, "HISS": 2.39, "HSE06, relaxed": 2.31}, {"member": "cell 6, site 99", "r²SCAN": 0.61, "HSE06": 0.66, "DD-PBE0": 0.68, "HISS": 0.76, "HSE06, relaxed": 0.66}, {"member": "cell 7, site 150", "r²SCAN": 1.2, "HSE06": 1.3, "DD-PBE0": 1.39, "HISS": 1.59, "HSE06, relaxed": 1.3}, {"member": "cell 8, site 109", "r²SCAN": 1.38, "HSE06": 1.41, "DD-PBE0": 1.39, "HISS": 1.42, "HSE06, relaxed": 1.41}], "agreement": {"margin": 0.05, "all methods": {"on_each_member's_sign": {"agree": 7, "disagree": 0}, "on_each_pair's_order": {"agree": 19, "disagree": 1, "too_close_to_tell": 1}}, "HSE06 against r²SCAN": {"on_each_member's_sign": {"agree": 7, "disagree": 0}, "on_each_pair's_order": {"agree": 21, "disagree": 0}, "mean_difference": 0.0371, "mean_absolute_difference_as_percent_of_the_mean_size": 3.4, "mean_absolute_difference_in_changes_between_members_as_percent_of_their_mean_size": 5.9}, "DD-PBE0 against r²SCAN": {"on_each_member's_sign": {"agree": 7, "disagree": 0}, "on_each_pair's_order": {"agree": 20, "disagree": 0, "too_close_to_tell": 1}, "mean_difference": 0.0271, "mean_absolute_difference_as_percent_of_the_mean_size": 5.5, "mean_absolute_difference_in_changes_between_members_as_percent_of_their_mean_size": 14.4}, "HISS against r²SCAN": {"on_each_member's_sign": {"agree": 7, "disagree": 0}, "on_each_pair's_order": {"agree": 19, "disagree": 1, "too_close_to_tell": 1}, "mean_difference": 0.0771, "mean_absolute_difference_as_percent_of_the_mean_size": 10.4, "mean_absolute_difference_in_changes_between_members_as_percent_of_their_mean_size": 25.5}, "HSE06, relaxed against r²SCAN": {"on_each_member's_sign": {"agree": 7, "disagree": 0}, "on_each_pair's_order": {"agree": 21, "disagree": 0}, "mean_difference": 0.0357, "mean_absolute_difference_as_percent_of_the_mean_size": 3.3, "mean_absolute_difference_in_changes_between_members_as_percent_of_their_mean_size": 5.7}}}, {"quantity": "the formation energy at charge 0, in eV", "methods_and_checks": ["Plane-wave PAW DFT in our DFT code, in periodic amorphous cells of about 72 metal atoms that a learned potential quenched and r²SCAN relaxed. r²SCAN found the structures, and the hybrids are single points there. DD-PBE0 has 1/ε∞ of exact exchange, and HISS is a double range-separated hybrid. Each site is an O that was chosen beside its cell's widest void. \"HSE06, relaxed\" is no single point, but has each structure converged again in HSE06. At each charge DFT relaxed starting structures about the site. Where a first round of those gave a form of the wanted sort, with an even number of electrons, a learned potential proposed more. The lowest form of that sort was taken, which needn't be the lowest in the cell. Where hops were searched, it then settled, step by step, into any lower minimum that it reaches with its charge kept, either over less than 0.2 eV or, if that minimum is no hop away, by a way no higher than its lowest hop. The film wasn't annealed about it. Only whole, neutral N₂ was searched. The first starts lay within about 3.5 Å of the chosen O, and were followed wherever they relaxed to. No dispersion correction was added, which would lower a molecule's energy in the film. Its turning and rattling are treated as harmonic vibrations, which is crude in a wide void. A formation energy counts from the free molecule at rest. A site that has no such form, as one that traps nothing, has no value. At 30 sites of ten such defects in three compositions, r²SCAN's search was repeated with up to twice the starts and other random shakes. Of their 55 forms, 51 kept their energy within 0.05 eV. The other four differed by 0.3 to 0.5 eV (20 to 35% of r²SCAN's mean gap), two each way, so a search can miss a lower form. In cells four times as large, relaxed again in r²SCAN at the lower cutoff and with no new search, 55 formation energies moved by 0.13 eV, and 39 levels by 0.12 (root mean squares; both about 9% of that gap). Those of charged added O, of two holes and of two trapped electrons moved by up to 0.5. At the same structures, 16 r²SCAN levels differed in VASP by 0.04 eV, and 47 formation energies by 0.08 (root mean squares; 3 and 6% of that gap). No energy or level of this defect in an amorphous film was compared with a measurement, so those and their trends with composition are unchecked."], "members": [{"member": "cell 1, site 98", "r²SCAN": 0.96, "HSE06": 1.34, "DD-PBE0": 1.31, "HISS": 1.25, "HSE06, relaxed": 1.34}, {"member": "cell 2, site 107", "r²SCAN": 0.88, "HSE06": 1.24, "DD-PBE0": 1.17, "HISS": 1.07, "HSE06, relaxed": 1.24}, {"member": "cell 3, site 112", "r²SCAN": 0.76, "HSE06": 1.11, "DD-PBE0": 1.04, "HISS": 0.95, "HSE06, relaxed": 1.11}, {"member": "cell 4, site 173", "note": "Its defect led to a lower form of the cell.", "r²SCAN": 0.54, "HSE06": 0.88, "DD-PBE0": 0.83, "HISS": 0.76, "HSE06, relaxed": 0.88}, {"member": "cell 5, site 137", "r²SCAN": 1.24, "HSE06": 1.6, "DD-PBE0": 1.55, "HISS": 1.49, "HSE06, relaxed": 1.6}, {"member": "cell 6, site 99", "r²SCAN": 1.7, "HSE06": 2.05, "DD-PBE0": 1.97, "HISS": 1.83, "HSE06, relaxed": 2.05}, {"member": "cell 7, site 150", "r²SCAN": 1.12, "HSE06": 1.52, "DD-PBE0": 1.48, "HISS": 1.45, "HSE06, relaxed": 1.52}, {"member": "cell 8, site 109", "r²SCAN": 0.91, "HSE06": 1.27, "DD-PBE0": 1.21, "HISS": 1.08, "HSE06, relaxed": 1.27}], "agreement": {"margin": 0.05, "all methods": {"on_each_member's_sign": {"agree": 8, "disagree": 0}, "on_each_pair's_order": {"agree": 25, "disagree": 0, "too_close_to_tell": 3}}, "HSE06 against r²SCAN": {"on_each_member's_sign": {"agree": 8, "disagree": 0}, "on_each_pair's_order": {"agree": 26, "disagree": 0, "too_close_to_tell": 2}, "mean_difference": 0.362, "mean_absolute_difference_as_percent_of_the_mean_size": 35.8, "mean_absolute_difference_in_changes_between_members_as_percent_of_their_mean_size": 5.3}, "DD-PBE0 against r²SCAN": {"on_each_member's_sign": {"agree": 8, "disagree": 0}, "on_each_pair's_order": {"agree": 26, "disagree": 0, "too_close_to_tell": 2}, "mean_difference": 0.306, "mean_absolute_difference_as_percent_of_the_mean_size": 30.2, "mean_absolute_difference_in_changes_between_members_as_percent_of_their_mean_size": 9.3}, "HISS against r²SCAN": {"on_each_member's_sign": {"agree": 8, "disagree": 0}, "on_each_pair's_order": {"agree": 25, "disagree": 0, "too_close_to_tell": 3}, "mean_difference": 0.221, "mean_absolute_difference_as_percent_of_the_mean_size": 21.8, "mean_absolute_difference_in_changes_between_members_as_percent_of_their_mean_size": 19.6}, "HSE06, relaxed against r²SCAN": {"on_each_member's_sign": {"agree": 8, "disagree": 0}, "on_each_pair's_order": {"agree": 26, "disagree": 0, "too_close_to_tell": 2}, "mean_difference": 0.362, "mean_absolute_difference_as_percent_of_the_mean_size": 35.8, "mean_absolute_difference_in_changes_between_members_as_percent_of_their_mean_size": 5.3}}}]}